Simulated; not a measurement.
{"series": "Paramagnetic pairs with Hf on a site of Y in bixbyite Y₂O₃, at the charge +1", "what_changes": "its partner (a small v is a vacancy)", "about": "These values are gathered from the members' own records, and the series may have further members that aren't given here. A pair of members is compared in the methods that have both. The methods disagree on it if two put it in opposite orders, each by more than any stated margin, and it's otherwise too close to tell if one is within that margin. Signs are counted likewise. A percentage is null where the mean size is within the margin. Agreement between methods doesn't show that they're right.", "quantities": [{"quantity": "the principal hyperfine coupling of ¹⁷O, for the shell and along the axis where it's largest in HSE06, in MHz", "methods_and_checks": ["These are calculated by DFT in VASP, in HSE06, a dielectric-dependent PBE0, r²SCAN and PBEsol, all at HSE06's static structure, with no spin–orbit coupling. Even in the hybrids, a small isotropic part can be off by tens of per cent or more for that reason, as each record's tests on radicals show. Each cell has one k-point. For the same spin density a coupling goes as 1/S. Against measured couplings, HSE06's median error in size was 7% for nuclei other than transition-metal guests' own, which passed our check, and 39% for those, which missed it: d³ and d⁵ ions were too small, and the d⁷ and d⁸ ions of Co, Ni and Cu too large."], "members": [{"member": "Ca_Y, S = 1/2", "note": "on site 1 of Y's 2 kinds (6 O at a mean 2.28 Å in the crystal) and site 2 of Y's 2 kinds (6 O at a mean 2.28 Å in the crystal)", "HSE06": -268.0, "DD-PBE0": -274.0, "r²SCAN": -259.0, "PBEsol": -153.0}, {"member": "Ge_Y, S = 1/2", "note": "on site 1 of Y's 2 kinds (6 O at a mean 2.28 Å in the crystal) and site 2 of Y's 2 kinds (6 O at a mean 2.28 Å in the crystal); never the lowest charge", "HSE06": -123.0, "DD-PBE0": -124.0, "r²SCAN": -127.0, "PBEsol": -116.0}, {"member": "H_i, S = 1/2", "note": "on site 1 of Y's 2 kinds (6 O at a mean 2.28 Å in the crystal); never the lowest charge", "HSE06": -53.7, "DD-PBE0": -53.8, "r²SCAN": -59.6, "PBEsol": -48.2}, {"member": "N_O, S = 1/2", "note": "on site 2 of Y's 2 kinds (6 O at a mean 2.28 Å in the crystal)", "HSE06": -34.7, "DD-PBE0": -34.4, "r²SCAN": -40.4, "PBEsol": -39.2}, {"member": "Si_Y, S = 1/2", "note": "on site 2 of Y's 2 kinds (6 O at a mean 2.28 Å in the crystal) and site 2 of Y's 2 kinds (6 O at a mean 2.28 Å in the crystal); never the lowest charge", "HSE06": -40.0, "DD-PBE0": -40.6, "r²SCAN": -41.4, "PBEsol": -38.1}, {"member": "Zr_Y, S = 1/2", "note": "on site 1 of Y's 2 kinds (6 O at a mean 2.28 Å in the crystal) and site 2 of Y's 2 kinds (6 O at a mean 2.28 Å in the crystal); a small coupling of Zr is rough; the PAW file's error in its metal's a is large", "HSE06": -21.3, "DD-PBE0": -22.0, "r²SCAN": -25.6, "PBEsol": -18.0}], "agreement": {"margin": 1.0, "all methods": {"on_each_member's_sign": {"agree": 6, "disagree": 0}, "on_each_pair's_order": {"agree": 14, "disagree": 1}}, "DD-PBE0 against HSE06": {"on_each_member's_sign": {"agree": 6, "disagree": 0}, "on_each_pair's_order": {"agree": 15, "disagree": 0}, "mean_difference": -1.35, "mean_absolute_difference_as_percent_of_the_mean_size": 1.6, "mean_absolute_difference_in_changes_between_members_as_percent_of_their_mean_size": 2.3}, "r²SCAN against HSE06": {"on_each_member's_sign": {"agree": 6, "disagree": 0}, "on_each_pair's_order": {"agree": 14, "disagree": 0, "too_close_to_tell": 1}, "mean_difference": -2.05, "mean_absolute_difference_as_percent_of_the_mean_size": 5.6, "mean_absolute_difference_in_changes_between_members_as_percent_of_their_mean_size": 5.8}, "PBEsol against HSE06": {"on_each_member's_sign": {"agree": 6, "disagree": 0}, "on_each_pair's_order": {"agree": 14, "disagree": 1}, "mean_difference": 21.4, "mean_absolute_difference_as_percent_of_the_mean_size": 25.4, "mean_absolute_difference_in_changes_between_members_as_percent_of_their_mean_size": 40.7}}}, {"quantity": "the principal hyperfine coupling of ⁸⁹Y, for the shell and along the axis where it's largest in HSE06, in MHz", "methods_and_checks": ["These are calculated by DFT in VASP, in HSE06, a dielectric-dependent PBE0, r²SCAN and PBEsol, all at HSE06's static structure, with no spin–orbit coupling. Even in the hybrids, a small isotropic part can be off by tens of per cent or more for that reason, as each record's tests on radicals show. Each cell has one k-point. For the same spin density a coupling goes as 1/S. Against measured couplings, HSE06's median error in size was 7% for nuclei other than transition-metal guests' own, which passed our check, and 39% for those, which missed it: d³ and d⁵ ions were too small, and the d⁷ and d⁸ ions of Co, Ni and Cu too large."], "members": [{"member": "Ca_Y, S = 1/2", "note": "on site 1 of Y's 2 kinds (6 O at a mean 2.28 Å in the crystal) and site 2 of Y's 2 kinds (6 O at a mean 2.28 Å in the crystal)", "HSE06": 10.7, "DD-PBE0": 10.4, "r²SCAN": 9.79, "PBEsol": 7.57}, {"member": "Ge_Y, S = 1/2", "note": "on site 1 of Y's 2 kinds (6 O at a mean 2.28 Å in the crystal) and site 2 of Y's 2 kinds (6 O at a mean 2.28 Å in the crystal); never the lowest charge", "HSE06": -8.6, "DD-PBE0": -8.53, "r²SCAN": -9.34, "PBEsol": -10.3}, {"member": "H_i, S = 1/2", "note": "on site 1 of Y's 2 kinds (6 O at a mean 2.28 Å in the crystal); never the lowest charge", "HSE06": 9.09, "DD-PBE0": 9.23, "r²SCAN": 8.74, "PBEsol": 6.31}, {"member": "N_O, S = 1/2", "note": "on site 2 of Y's 2 kinds (6 O at a mean 2.28 Å in the crystal)", "HSE06": -28.4, "DD-PBE0": -28.9, "r²SCAN": -28.8, "PBEsol": -21.3}, {"member": "Si_Y, S = 1/2", "note": "on site 2 of Y's 2 kinds (6 O at a mean 2.28 Å in the crystal) and site 2 of Y's 2 kinds (6 O at a mean 2.28 Å in the crystal); never the lowest charge", "HSE06": -88.7, "DD-PBE0": -89.1, "r²SCAN": -90.9, "PBEsol": -87.8}, {"member": "Zr_Y, S = 1/2", "note": "on site 1 of Y's 2 kinds (6 O at a mean 2.28 Å in the crystal) and site 2 of Y's 2 kinds (6 O at a mean 2.28 Å in the crystal); a small coupling of Zr is rough; the PAW file's error in its metal's a is large", "HSE06": -25.2, "DD-PBE0": -25.5, "r²SCAN": -24.4, "PBEsol": -27.5}], "agreement": {"margin": 1.0, "all methods": {"on_each_member's_sign": {"agree": 6, "disagree": 0}, "on_each_pair's_order": {"agree": 14, "disagree": 1}}, "DD-PBE0 against HSE06": {"on_each_member's_sign": {"agree": 6, "disagree": 0}, "on_each_pair's_order": {"agree": 15, "disagree": 0}, "mean_difference": -0.215, "mean_absolute_difference_as_percent_of_the_mean_size": 1.0, "mean_absolute_difference_in_changes_between_members_as_percent_of_their_mean_size": 0.7}, "r²SCAN against HSE06": {"on_each_member's_sign": {"agree": 6, "disagree": 0}, "on_each_pair's_order": {"agree": 15, "disagree": 0}, "mean_difference": -0.633, "mean_absolute_difference_as_percent_of_the_mean_size": 3.2, "mean_absolute_difference_in_changes_between_members_as_percent_of_their_mean_size": 2.7}, "PBEsol against HSE06": {"on_each_member's_sign": {"agree": 6, "disagree": 0}, "on_each_pair's_order": {"agree": 14, "disagree": 1}, "mean_difference": -0.318, "mean_absolute_difference_as_percent_of_the_mean_size": 10.5, "mean_absolute_difference_in_changes_between_members_as_percent_of_their_mean_size": 10.0}}}]}